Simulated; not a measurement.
{"reaction": "Rh(acac)3 + BH3 → RhH(acac)2 + BH2OC(CH3)(CHC(CH3)(O))", "what": "Exchange of ligands in the gas: acac on Rh changes places with H on the B of BH3.", "abbreviations": {"acac": "acetylacetonate, C5H7O2"}, "about": "One reaction of two uncharged molecules in the gas. The first is a precursor for atomic layer or chemical vapour deposition, a fragment of one or the product of its earlier exchanges, and the other a co-reactant, etchant, by-product or radical that it may meet. Such reactions run where doses overlap, and are only analogues of those on a surface. The reaction was listed by rule, so the same pair may react faster in another way, and its molecules may never have been made. Each is taken as a monomer, though some, such as BH3 and many of Al's, dimerise. Formulas show which atoms are joined, and no multiple bonds.", "method": {"program": "PySCF 2.15.1, in Gaussian basis sets with density fitting. Elements beyond Kr have scalar-relativistic core potentials, and lighter ones no relativity.", "search": "The learned potential OrbMol-v2 searched each molecule's shapes, conformers and spins. It sought the path from random guesses with the bonds half made, and by drawing the free molecules together, and followed each saddle down on both sides. Isomers of one complex are taken to interconvert freely.", "structures": "The lowest few forms of each molecule and the lowest path's saddles were relaxed in ωB97X-D3(BJ), in def2-TZVP with def2-SVP on C and H. So were that path's intermediates, and the reactants' complex and the deepest one where the potential binds them by over 34 kJ/mol, in one whole spin. That functional also gave the harmonic vibrations (by finite differences), the dipoles, the Mayer bond orders and the Hirshfeld charges, whose free atoms are spherical, spin-restricted Hartree–Fock ones.", "energies": "Single points on those structures in def2-TZVPD, with no counterpoise correction. ωB97M-V is the main method, and each molecule has the spin that is lowest in it. Open shells are unrestricted, and so is a singlet saddle, pair's complex or molecule with a partly filled d shell, where ωB97X-D3(BJ) finds that lower. Those states were tested for stability only in that functional, from which the others start. The d⁰ molecules of Cr, Ru and Os were tested too, unless a doubt says otherwise, but are taken as open shells only where all four functionals prefer that by 8 kJ/mol or more, since exact exchange favours it. Other singlet molecules are restricted and untested. r²SCAN has no exact exchange, and usually puts barriers too low. Spin–orbit coupling is left out, but for the levels of free O, OH and halogen atoms, which are from separate first-order PBE0 runs in our DFT code.", "thermal_terms": "Ideal gases at 1 bar, of rigid rotors with unscaled harmonic vibrations, each in one conformer. The entropy of modes under about 100 cm⁻¹ is damped by Grimme's formula. All the methods share these terms.", "rates": "Transition-state theory from the free reactants over each saddle, with Eckart's tunnelling. That is in series with their meeting, as hard spheres 5 Å across, and with the products' parting, by detailed balance with such a meeting (or for a single product, with its falling apart at kT/h). They're forward rates, in the limit of high pressure, with any complex in a steady state. An error of 10 kJ/mol changes one eightfold at 300 °C. The shared entropies' error can be tenfold too, and isn't in the spread."}, "known_errors": ["Against measurements on small molecules, ωB97M-V missed three of our five marks. Its reaction enthalpies are off by 7 kJ/mol on average (8%) in 27 cases with no transition metal, which passed, and by 20 (24%) in 14 with one, which missed. Its 16 rates of abstraction are off threefold on average, which passed. Its 12 other rates are off twentyfold, and their changes between like cases by 106%, which missed. The worst are its only two of transition metals: Ti(NMe2)4 with NH3 is ten million times too slow, for no known reason, and Fe(CO)4 with H2, which changes spin, 20,000 times too fast. Its 20 activation energies are off by 7 kJ/mol (42%), which missed. In that order CCSD(T), which lacks that Ti case, is off by 6%, 16%, elevenfold, eightfold and 21%. Four more cases have no calculated rate. Nearly all the rates are of silanes and germanes, and none is of Mo, W, Ru, Rh or Ir, nor of an exchange between centres, a silylation, an addition to an oxo or a transfer of O.", "In 47 random cases with a rate, most of them small, a separate search from other random starts gave one over ten times higher in 1 (2%), by 300,000 times, and over ten times lower in 2.", "DFT refines only the potential's lowest saddle for a stage, unless that fails. "], "molecules": {"Rh(acac)3": {"spin": "singlet", "reacting_bonds": ["Rh–O 2.00 Å, order 0.56; summed over that group's 2 donor atoms, 1.11"], "charges_e": ["Rh +0.56"], "dipole_D": 0.01, "symmetry_number": 6}, "BH3": {"spin": "singlet", "reacting_bonds": ["B–H 1.20 Å, order 0.98"], "charges_e": ["B +0.18"], "dipole_D": 0.0, "symmetry_number": 6}, "RhH(acac)2": {"spin": "singlet", "reacting_bonds": ["Rh–H 1.49 Å, order 0.98"], "charges_e": ["Rh +0.45"], "dipole_D": 0.28, "symmetry_number": 2}, "BH2OC(CH3)(CHC(CH3)(O))": {"spin": "singlet", "reacting_bonds": ["B–O 1.53 Å, order 0.79; summed over that group's 2 donor atoms, 1.58"], "charges_e": ["B +0.06"], "dipole_D": 5.1, "symmetry_number": 1}}, "reaction_enthalpy_at_298_K_kJ_mol": {"ωB97M-V": -112.8, "PW6B95-D3(BJ)": -124.2, "PBE0-D3(BJ)": -123.3, "r²SCAN-D4": -97.7, "range": "26.5 kJ/mol, 23% of their mean size", "signs": "agree"}, "of_which_zero_point_kJ_mol": 12.0, "reaction_entropy_at_298_K_J_mol_K": 45.1, "ωB97M-V_reaction_free_energy_at_1_bar_kJ_mol": {"100 °C": -130.5, "200 °C": -136.1, "300 °C": -141.8, "400 °C": -147.5}, "paths": [{"whole_spin": "singlet", "tries": 396, "path": "The lowest found. A lower one may exist.", "stages": [{"saddle_between": "the reactants' complex and an intermediate with both the old and the new bonds, by descents on the potential, whose saddle is like this one", "imaginary_mode_cm-1": "278i", "enthalpy_over_the_free_reactants_at_298_K_kJ_mol": {"ωB97M-V": 3.3, "PW6B95-D3(BJ)": -5.7, "PBE0-D3(BJ)": -1.4, "r²SCAN-D4": -1.1, "range": "9.0 kJ/mol, of values near zero", "signs": "differ"}, "of_which_zero_point_kJ_mol": 12.9, "entropy_at_298_K_J_mol_K": -149.7, "parting": ["Rh–O 2.05 Å, order 0.46; summed over that group's 2 donor atoms, 0.58", "B–H 1.23 Å, order 0.82"], "forming": ["Rh–H 2.26 Å, order 0.16", "B–O 1.55 Å, order 0.62"], "charge_on_the_first_reactants_atoms_e": 0.38, "structure_Å": "Rh 0.00 0.00 0.00; C 2.54 3.75 1.00; H 2.69 4.72 0.50; H 1.84 3.87 1.84; H 3.49 3.39 1.43; C 1.99 2.72 0.06; O 1.98 1.49 0.43; C 1.51 3.05 -1.21; H 1.65 4.06 -1.57; C 0.87 2.11 -2.05; C 0.55 2.51 -3.47; H 0.99 1.77 -4.15; H -0.54 2.50 -3.61; H 0.94 3.51 -3.72; O 0.50 0.94 -1.75; C -2.06 3.08 2.08; H -2.76 3.07 2.93; H -1.19 3.71 2.34; H -2.55 3.53 1.20; C -1.55 1.70 1.73; O -0.90 1.66 0.64; C -1.82 0.63 2.59; H -2.41 0.84 3.48; C -1.37 -0.69 2.43; C -1.73 -1.73 3.46; H -2.44 -1.35 4.21; H -2.16 -2.62 2.96; H -0.80 -2.05 3.96; O -0.66 -1.14 1.47; C -3.11 -1.56 -2.34; H -3.20 -2.46 -2.96; H -3.29 -0.67 -2.96; H -3.88 -1.58 -1.55; C -1.75 -1.45 -1.70; O -1.64 -0.42 -0.93; C -0.77 -2.40 -1.97; H -1.04 -3.21 -2.65; C 0.54 -2.42 -1.45; C 1.48 -3.54 -1.82; H 2.42 -3.12 -2.19; H 1.71 -4.12 -0.92; H 1.05 -4.21 -2.58; O 1.03 -1.57 -0.65; B 2.04 0.94 1.88; H 1.46 -0.14 1.72; H 1.42 1.67 2.63; H 3.19 0.75 2.22"}, {"saddle_between": "an intermediate with both the old and the new bonds and the products' complex, by descents on the potential, whose saddle is like this one", "imaginary_mode_cm-1": "36i", "enthalpy_over_the_free_reactants_at_298_K_kJ_mol": {"ωB97M-V": -32.9, "PW6B95-D3(BJ)": -30.3, "PBE0-D3(BJ)": -23.6, "r²SCAN-D4": -12.9, "range": "20.0 kJ/mol, 80% of their mean size", "signs": "agree"}, "of_which_zero_point_kJ_mol": 10.2, "entropy_at_298_K_J_mol_K": -132.3, "parting": ["Rh–O 2.12 Å, order 0.28", "B–H 2.89 Å, order 0.00"], "forming": ["Rh–H 1.52 Å, order 0.95", "B–O 1.37 Å, order 1.19; summed over that group's 2 donor atoms, 1.21"], "charge_on_the_first_reactants_atoms_e": 0.01, "structure_Å": "Rh 0.00 0.00 0.00; C 1.32 4.89 0.34; H 0.78 5.60 -0.30; H 0.78 4.77 1.29; H 2.32 5.30 0.58; C 1.45 3.55 -0.31; O 2.11 2.67 0.47; C 0.96 3.26 -1.53; H 0.52 4.08 -2.10; C 0.97 1.95 -2.17; C 0.77 1.91 -3.66; H 0.96 0.89 -4.04; H -0.28 2.17 -3.86; H 1.40 2.65 -4.18; O 1.12 0.88 -1.57; C -1.86 3.28 2.02; H -2.80 3.35 2.58; H -1.05 3.67 2.66; H -1.91 3.92 1.12; C -1.52 1.86 1.62; O -0.64 1.77 0.72; C -2.17 0.80 2.27; H -2.91 1.06 3.03; C -1.94 -0.57 2.04; C -2.72 -1.59 2.83; H -3.42 -1.13 3.54; H -3.28 -2.23 2.13; H -2.02 -2.24 3.38; O -1.12 -1.07 1.22; C -2.87 -0.56 -3.34; H -2.88 -1.30 -4.15; H -2.80 0.46 -3.77; H -3.81 -0.61 -2.78; C -1.72 -0.76 -2.37; O -1.62 0.10 -1.46; C -0.87 -1.88 -2.57; H -1.11 -2.52 -3.42; C 0.22 -2.29 -1.78; C 0.95 -3.56 -2.16; H 2.01 -3.33 -2.33; H 0.89 -4.27 -1.32; H 0.53 -4.03 -3.06; O 0.70 -1.73 -0.75; B 3.09 1.82 0.02; H 3.58 2.01 -1.06; H 3.48 1.00 0.79; H 1.11 -0.03 1.04"}], "lowest_complexes_found": [{"what": "the products' complex", "enthalpy_over_the_free_reactants_at_298_K_kJ_mol": {"ωB97M-V": -158.6, "PW6B95-D3(BJ)": -165.5, "PBE0-D3(BJ)": -166.7, "r²SCAN-D4": -140.6, "range": "26.1 kJ/mol, 17% of their mean size", "signs": "agree"}, "entropy_at_298_K_J_mol_K": -138.9, "parting": ["Rh–O 4.35 Å, order 0.00", "B–H 4.15 Å, order 0.00"], "forming": ["Rh–H 1.48 Å, order 0.97", "B–O 1.53 Å, order 0.78; summed over that group's 2 donor atoms, 1.57"], "charge_on_the_first_reactants_atoms_e": 0.18}, {"what": "an intermediate with both the old and the new bonds", "enthalpy_over_the_free_reactants_at_298_K_kJ_mol": {"ωB97M-V": -73.3, "PW6B95-D3(BJ)": -83.6, "PBE0-D3(BJ)": -88.7, "r²SCAN-D4": -83.8, "range": "15.4 kJ/mol, 19% of their mean size", "signs": "agree"}, "entropy_at_298_K_J_mol_K": -140.6, "parting": ["Rh–O 2.02 Å, order 0.46", "B–H 1.33 Å, order 0.50"], "forming": ["Rh–H 1.62 Å, order 0.49", "B–O 1.48 Å, order 0.87"], "other_bonds_between_the_two": ["Rh–B 2.57 Å, order 0.25"], "charge_on_the_first_reactants_atoms_e": 0.21}, {"what": "the reactants' complex", "enthalpy_over_the_free_reactants_at_298_K_kJ_mol": {"ωB97M-V": -66.2, "PW6B95-D3(BJ)": -69.8, "PBE0-D3(BJ)": -67.0, "r²SCAN-D4": -65.4, "range": "4.4 kJ/mol, 7% of their mean size", "signs": "agree"}, "entropy_at_298_K_J_mol_K": -147.5, "parting": ["Rh–O 2.01 Å, order 0.53; summed over that group's 2 donor atoms, 0.81", "B–H 1.20 Å, order 0.95"], "forming": ["Rh–H 3.05 Å, order 0.00", "B–O 1.65 Å, order 0.47"], "charge_on_the_first_reactants_atoms_e": 0.38}]}], "rates": {"°C": [100, 200, 300, 400], "log10_rate_constant_cm3_per_molecule_and_s": {"ωB97M-V": [-14.7, -14.4, -14.2, -14.0], "PW6B95-D3(BJ)": [-13.5, -13.4, -13.4, -13.3], "PBE0-D3(BJ)": [-14.0, -13.8, -13.7, -13.6], "r²SCAN-D4": [-14.0, -13.9, -13.8, -13.6], "range": [1.2, 1.0, 0.8, 0.7]}, "ωB97M-V_log10_chance_per_collision": [-5.4, -5.2, -5.0, -4.9], "ωB97M-V_limited_at_300_°C_by": "a saddle", "ωB97M-V_tunnelling_factor_at_the_highest_saddle": [1.0, 1.0, 1.0, 1.0]}, "doubts": ["Some of these results are doubtful; see the notes after them."], "notes_on_the_results": {"doubts": ["Its highest saddle lies below the free reactants in electronic energy, where transition-state theory overstates the rate. No barrier was sought on the way into the complex before it."]}, "run_times": ["search over shapes, conformers and spins, with the learned potential OrbMol-v2, 2 runs (30 to 43 atoms): 114 to 277 s each on 16 vCPUs (AMD EPYC).", "ωB97X-D3(BJ) relaxations and vibrations, and single points in four functionals, in PySCF (43 atoms): 12,859 s on 32 vCPUs (AMD EPYC).", "search over shapes, conformers and spins, with the learned potential OrbMol-v2, 2 runs (4 to 17 atoms): 12 to 53 s each on 4 vCPUs (AMD EPYC, Intel Xeon).", "ωB97X-D3(BJ) relaxations and vibrations, and single points in four functionals, in PySCF (4 atoms): 14 s on 4 vCPUs (AMD EPYC).", "ωB97X-D3(BJ) relaxations and vibrations, and single points in four functionals, in PySCF (30 atoms): 5,244 s on 16 vCPUs (AMD EPYC).", "ωB97X-D3(BJ) relaxations and vibrations, and single points in four functionals, in PySCF (17 atoms): 438 s on 8 vCPUs (AMD EPYC).", "search for a reaction's path, with the learned potential OrbMol-v2 (47 atoms): 3,416 s on 16 vCPUs (AMD EPYC).", "ωB97X-D3(BJ) saddle search and vibrations, and single points in four functionals, in PySCF, 2 runs (47 atoms): 14,919 to 17,487 s each on 32 vCPUs (AMD EPYC, Intel Xeon).", "ωB97X-D3(BJ) relaxation of a complex, its vibrations, and single points in four functionals, in PySCF, 3 runs (47 atoms): 16,502 to 21,546 s each on 32 vCPUs (AMD EPYC, Intel Xeon).", "search for a reaction's path, with the learned potential OrbMol-v2 (47 atoms): 4,691 s on 32 vCPUs (AMD EPYC)."]}